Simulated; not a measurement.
{"material": "Pm-3n W(110) on P4₂/ncm AuI(001)", "family": "metals on semiconductors and insulators", "design": {"substrate": "AuI", "film": "W Pm-3n", "fit": 1}, "method": "One abrupt interface between two stoichiometric slabs in vacuum, at 0 K, with the film strained to the substrate. Indices are on the axes of each space group's standard setting. Each crystal was relaxed beforehand in r²SCAN+rVV10 in VASP. The learned potential PET-MAD ranked its faces and endings, and with D3 chose the arrangement, and but for magnetic metals and some other magnets set the film's thinning and inner displacements and each slab's far face, which DFT holds as they are. r²SCAN+rVV10 in our DFT code (PAW, 480 eV, dipole correction) relaxed up to 6 Å on each side of the interface, and the same atoms of each slab alone, for up to three pairs of endings. The values are those of the pair with the highest work of separation less the cost of its two cuts, which is the potential's less what the bare slabs gain in DFT. Band edges are those of the unstrained bulk crystals in HSE06, plus any spin–orbit shift from r²SCAN in VASP, lined up by the atoms' potentials in each slab's middle, and followed to the interface along any field there.", "check_against_measurements": {"summary": "The barriers were compared with published measurements on 249 pairs, whatever face was measured and with a pair's two barriers related by its measured gap, and were 0.45 eV off for electrons and 0.53 for holes (root mean square), with the largest misses on wide gaps. Their differences between two substrates under one metal beat predicting none, though for electrons only narrowly without the gaps of over 5 eV, but those between two metals on one substrate didn't: they were 0.44 eV off against 0.38, though 70% of those measured at 0.2 eV or more had the right sign. The works were compared with those of 62 pairs, mostly from liquid drops on ceramics or glass and then raised by 28% (the median by which the solid metals' calculated surface energies exceed their liquids' measured surface tensions), and were 0.76 J/m² too high on average, most of all on nitrides, SiC and diamond, and their differences were worse than predicting none (1.04 against 0.54 J/m²). The dipole is unchecked. Where two metals' barriers were calculated to differ by 0.65 eV or more, the measured difference was typically a third of that, so a ranking of metals is the calculation's, and may not hold in real contacts. The 25 electron barriers that were calculated at 0.6 eV or less, with 1.5 eV or more for holes, were 0.5 eV too low on average. About a fifth of the library was added after this comparison: most of its magnets, ordered alloys and semimetals, every crystal of over 24 atoms, and those with Pr, Nd or a noble gas. Eleven electron barriers with those metals, seven of them Cr's, were then 0.77 eV off, or 0.43 without Cr on BN, which was 2.2 eV too low. Three more were stopped unfinished.", "properties": {"electron barrier": {"bar": "missed, with an error in a change of substrate of 0.63 eV, against a bar of 0.40 and 1.31 for predicting no change", "least_change_taken_as_resolved": "0.65 eV"}, "hole barrier": {"bar": "missed, with an error in a change of substrate of 0.80 eV, against a bar of 0.40 and 1.71 for predicting no change", "least_change_taken_as_resolved": "0.8 eV"}}, "failed": {"a barrier's change between two metals on one substrate": "an error of 0.44 eV, against a bar of 0.40 and 0.38 for predicting no change", "work of separation": "an error in a change of 1.04 J/m², against a bar of 0.45 and 0.54 for predicting no change"}}, "known_limit": "Against measurements of liquid metals on crystals with a gap, this method's works of separation did worse than predicting no change. They are those of ideal, clean faces, and can be many times the measured ones, above all on diamond, SiC and nitrides.", "warnings": ["Nothing tests how far the two crystals would react in time, or whether this interface could be grown. Other faces, endings or oxygen contents can give very different values."], "caution": "Some of these results are doubtful; see the notes after them.", "substrate": {"formula": "AuI", "space_group": "P4_2/ncm", "lattice_lengths_A": [4.278, 4.278, 13.999], "face": "(001)", "cells_in_the_ending": 1, "outer_planes_before_relaxing": "I, Au₂ at 2.1 Å", "on_the_relaxed_bare_face": "each element's outermost atom lies at a depth of 0.0 Å for I and 2.2 Å for Au", "hse06_gap_eV": 2.1, "r2scan_rvv10_gap_without_spin_orbit_coupling_eV": 1.67, "spin_orbit_coupling_included": true, "bare_ionisation_energy_eV": 5.13, "bare_electron_affinity_eV": 3.03}, "film": {"formula": "W", "space_group": "Pm-3n", "lattice_lengths_A": [5.037, 5.037, 5.037], "face": "(110)", "cells_in_the_ending": 1, "outer_planes_before_relaxing": "W₂, W₂ at 0.9 Å, W₂ at 1.8 Å, W₂ at 2.7 Å", "note": "The lattice lengths are the unstrained crystal's, and the bare levels the strained film's.", "bare_work_function_eV": 4.74}, "fit": "3 cells of W(110) on 6 of AuI(001), with [1-11] along [100], in 109.8 Å² and 168 atoms; the film is strained by +4.0% and −1.9% in the plane and −0.4% along its normal", "values": {"electron_barrier_eV": 1.99, "hole_barrier_eV": 0.11, "work_of_separation_J_per_m2": 2.04, "shortest_distance_across_A": 2.66, "interface_dipole_eV": -0.28}, "standard_errors": {"electron_barrier_eV": 0.2, "hole_barrier_eV": 0.2, "interface_dipole_eV": 0.2}, "definitions": {"electron_barrier_eV": "The substrate's conduction edge less the Fermi level.", "hole_barrier_eV": "The Fermi level less the substrate's valence edge.", "work_of_separation_J_per_m2": "The energy to part the interface into two relaxed slabs, with the film still strained.", "shortest_distance_across_A": "The shortest distance between an atom of the substrate and one of the film.", "interface_dipole_eV": "How far joining raises the film's levels against the substrate's, from where a common vacuum level puts them.", "standard_errors": "Rough allowances for tied endings, a field in a slab, charge in r²SCAN's bands or a semimetal's gap on the k-mesh. They aren't statistical, and leave out the method's own error."}, "search": ["the learned potential PET-MAD, with D3's dispersion, relaxed 32 placings of 2 pairs of endings, and has a work of separation of 1.90 J/m² for this one", "AuI ends, before relaxing and in one cell of its face, in I, Au₂ at 2.1 Å", "W ends, before relaxing and in one cell of its face, in W₂, W₂ at 0.9 Å, W₂ at 1.8 Å, W₂ at 2.7 Å"], "other_endings": [], "bonding": "shortest distance across 2.66 Å (W–Au, the film's atom first); contacts within 1.17 times their covalent radii and 0.7 Å of both atoms' shortest: W–Au 10.0 per nm² at 2.66–2.95 Å, W–I 19.1 per nm² at 2.70–3.41 Å", "structure": {"cell_A": [[8.555, 0.0, 0.0], [0.0, 12.833, 0.0], [0.0, 0.0, 48.0]], "symbols": "I Au Au I I Au Au I I Au Au I I Au Au I I Au Au I I Au Au I I Au Au I I Au Au I I Au Au I I Au Au I I Au Au I I Au Au I I Au Au I I Au Au I I Au Au I I Au Au I I Au Au I I Au Au I W W W W W W W W W W W W W W W W W W W W W W W W W W W W W W W W W W W W W W W W W W W W W W W W W W W W W W W W W W W W W W W W W W W W W W W W W W W W W W W W W W W W W W W W W W W W W W W W", "substrate_atoms": 72, "positions_from_the_learned_potential_A": [[0.0, 2.14, 7.44], [1.07, 1.07, 9.6], [3.21, 3.21, 9.6], [2.14, 0.0, 11.76], [0.0, 2.14, 14.47], [3.21, 1.07, 16.61], [1.07, 3.21, 16.61], [2.14, 0.0, 18.76], [8.35, 2.75, 21.77], [0.33, 0.13, 22.16], [2.35, 1.99, 22.29], [0.74, 12.5, 25.61], [0.0, 6.42, 7.44], [1.07, 5.35, 9.6], [3.21, 7.49, 9.6], [2.14, 4.28, 11.76], [0.0, 6.42, 14.47], [3.21, 5.35, 16.61], [1.07, 7.49, 16.61], [2.14, 4.28, 18.76], [1.42, 6.42, 22.32], [3.76, 7.43, 22.89], [3.54, 8.27, 25.65], [1.52, 3.24, 25.61], [0.0, 10.7, 7.44], [1.07, 9.63, 9.6], [3.21, 11.77, 9.6], [2.14, 8.56, 11.76], [0.0, 10.69, 14.47], [3.21, 9.62, 16.61], [1.07, 11.76, 16.61], [2.14, 8.56, 18.76], [8.46, 10.4, 21.89], [2.19, 9.7, 23.69], [3.03, 12.24, 23.01], [1.0, 6.61, 26.41], [4.28, 2.14, 7.44], [5.34, 1.07, 9.6], [7.49, 3.21, 9.6], [6.42, 0.0, 11.76], [4.28, 2.14, 14.47], [7.49, 1.07, 16.61], [5.35, 3.21, 16.61], [6.42, 0.0, 18.76], [4.32, 3.89, 22.22], [4.92, 1.43, 23.06], [7.09, 0.7, 24.41], [4.88, 0.93, 26.6], [4.28, 6.42, 7.44], [5.34, 5.35, 9.6], [7.49, 7.49, 9.6], [6.42, 4.28, 11.76], [4.28, 6.42, 14.47], [7.49, 5.35, 16.61], [5.35, 7.49, 16.61], [6.42, 4.28, 18.76], [6.36, 7.09, 22.71], [6.31, 7.29, 25.53], [8.53, 8.26, 24.11], [6.29, 4.06, 25.56], [4.28, 10.7, 7.44], [5.34, 9.63, 9.6], [7.49, 11.77, 9.6], [6.42, 8.56, 11.76], [4.28, 10.69, 14.47], [7.49, 9.62, 16.61], [5.35, 11.76, 16.61], [6.42, 8.56, 18.76], [4.3, 10.34, 21.21], [3.66, 11.12, 25.5], [5.93, 11.79, 22.78], [6.81, 10.39, 26.4], [1.17, 7.19, 40.52], [2.58, 5.04, 40.56], [4.04, 7.8, 39.87], [3.97, 10.87, 39.87], [1.9, 9.36, 39.09], [0.41, 5.02, 39.09], [2.62, 6.68, 38.12], [8.25, 7.7, 38.11], [4.0, 9.33, 37.25], [5.43, 7.19, 37.24], [1.14, 5.6, 36.37], [1.17, 8.79, 36.37], [7.57, 7.19, 35.48], [3.29, 7.19, 35.48], [5.44, 8.78, 34.59], [2.58, 9.88, 34.59], [1.15, 7.19, 33.72], [2.58, 5.05, 33.69], [4.0, 7.74, 32.82], [4.01, 10.93, 32.81], [1.86, 9.33, 31.93], [0.44, 5.05, 31.93], [2.59, 6.65, 31.03], [8.25, 7.72, 31.03], [4.0, 9.32, 30.2], [5.4, 7.18, 30.22], [1.13, 5.53, 29.31], [1.16, 8.84, 29.33], [7.67, 7.17, 28.3], [3.16, 7.06, 28.29], [5.29, 8.44, 27.75], [2.82, 9.93, 27.76], [4.02, 2.91, 40.52], [5.43, 0.77, 40.56], [6.89, 3.52, 39.87], [6.83, 6.6, 39.87], [4.75, 5.08, 39.09], [3.26, 0.74, 39.09], [5.47, 2.41, 38.12], [2.54, 3.42, 38.11], [6.86, 5.05, 37.25], [8.28, 2.91, 37.24], [3.99, 1.32, 36.37], [4.02, 4.51, 36.37], [1.87, 2.91, 35.48], [6.14, 2.91, 35.48], [8.29, 4.51, 34.59], [5.43, 5.6, 34.59], [4.01, 2.91, 33.72], [5.43, 0.78, 33.69], [6.85, 3.46, 32.82], [6.87, 6.65, 32.81], [4.72, 5.05, 31.94], [3.3, 0.77, 31.94], [5.46, 2.39, 31.02], [2.57, 3.44, 31.04], [6.87, 5.06, 30.17], [8.29, 2.93, 30.14], [3.98, 1.28, 29.33], [4.04, 4.55, 29.31], [2.04, 2.92, 28.33], [6.09, 2.87, 28.25], [8.24, 4.22, 27.61], [5.66, 5.71, 27.72], [6.87, 11.46, 40.52], [8.29, 9.32, 40.56], [1.19, 12.07, 39.87], [1.12, 2.32, 39.87], [7.61, 0.81, 39.09], [6.11, 9.3, 39.09], [8.32, 10.96, 38.12], [5.39, 11.98, 38.11], [1.15, 0.78, 37.25], [2.58, 11.47, 37.24], [6.84, 9.87, 36.37], [6.87, 0.24, 36.37], [4.72, 11.47, 35.48], [0.44, 11.47, 35.48], [2.59, 0.23, 34.59], [8.28, 1.32, 34.59], [6.86, 11.47, 33.72], [8.28, 9.33, 33.69], [1.15, 12.01, 32.82], [1.16, 2.37, 32.81], [7.57, 0.78, 31.92], [6.15, 9.33, 31.94], [8.3, 10.95, 31.01], [5.41, 11.99, 31.0], [1.16, 0.77, 30.16], [2.56, 11.46, 30.17], [6.83, 9.82, 29.33], [6.94, 0.31, 29.29], [4.86, 11.46, 28.22], [0.26, 11.37, 28.25], [2.46, 12.75, 27.77], [0.03, 1.44, 27.66]], "relaxed_positions_A": [[0.0, 2.14, 7.44], [1.07, 1.07, 9.6], [3.21, 3.21, 9.6], [2.14, 0.0, 11.76], [0.0, 2.14, 14.47], [3.21, 1.07, 16.61], [1.07, 3.21, 16.61], [2.14, 0.0, 18.76], [8.42, 3.48, 22.1], [0.8, -0.16, 21.78], [2.14, 2.05, 22.15], [0.5, 13.03, 25.38], [0.0, 6.42, 7.44], [1.07, 5.35, 9.6], [3.21, 7.49, 9.6], [2.14, 4.28, 11.76], [0.0, 6.42, 14.47], [3.21, 5.35, 16.61], [1.07, 7.49, 16.61], [2.14, 4.28, 18.76], [1.56, 6.89, 22.77], [4.12, 6.86, 23.13], [3.61, 8.17, 25.55], [1.98, 3.52, 25.57], [0.0, 10.7, 7.44], [1.07, 9.63, 9.6], [3.21, 11.77, 9.6], [2.14, 8.56, 11.76], [0.0, 10.69, 14.47], [3.21, 9.62, 16.61], [1.07, 11.76, 16.61], [2.14, 8.56, 18.76], [8.13, 10.37, 22.09], [2.42, 9.57, 23.44], [3.11, 12.21, 22.99], [0.98, 6.63, 26.52], [4.28, 2.14, 7.44], [5.34, 1.07, 9.6], [7.49, 3.21, 9.6], [6.42, 0.0, 11.76], [4.28, 2.14, 14.47], [7.49, 1.07, 16.61], [5.35, 3.21, 16.61], [6.42, 0.0, 18.76], [4.21, 4.0, 22.07], [4.69, 1.46, 22.72], [7.28, 1.22, 22.91], [5.05, 0.89, 26.5], [4.28, 6.42, 7.44], [5.34, 5.35, 9.6], [7.49, 7.49, 9.6], [6.42, 4.28, 11.76], [4.28, 6.42, 14.47], [7.49, 5.35, 16.61], [5.35, 7.49, 16.61], [6.42, 4.28, 18.76], [6.7, 7.05, 22.89], [6.42, 7.33, 25.55], [9.56, 9.8, 25.71], [6.28, 3.99, 25.48], [4.28, 10.7, 7.44], [5.34, 9.63, 9.6], [7.49, 11.77, 9.6], [6.42, 8.56, 11.76], [4.28, 10.69, 14.47], [7.49, 9.62, 16.61], [5.35, 11.76, 16.61], [6.42, 8.56, 18.76], [4.22, 10.01, 21.33], [3.53, 11.23, 25.46], [5.88, 11.84, 22.76], [6.72, 10.49, 26.29], [1.17, 7.14, 40.46], [2.58, 5.0, 40.5], [4.04, 7.75, 39.81], [3.98, 10.83, 39.8], [1.9, 9.32, 39.03], [0.41, 4.97, 39.02], [2.62, 6.64, 38.05], [8.25, 7.65, 38.05], [4.01, 9.29, 37.19], [5.43, 7.15, 37.18], [1.14, 5.55, 36.3], [1.17, 8.74, 36.3], [7.57, 7.14, 35.41], [3.29, 7.14, 35.41], [5.44, 8.74, 34.53], [2.58, 9.83, 34.53], [1.16, 7.15, 33.65], [2.58, 5.01, 33.62], [4.0, 7.69, 32.75], [4.01, 10.88, 32.75], [1.87, 9.28, 31.85], [0.45, 5.01, 31.87], [2.61, 6.6, 30.97], [8.28, 7.65, 30.97], [4.0, 9.31, 30.14], [5.39, 7.16, 30.16], [1.16, 5.48, 29.24], [1.16, 8.77, 29.27], [7.51, 7.09, 28.29], [3.24, 7.05, 28.24], [5.28, 8.49, 27.69], [2.83, 9.83, 27.65], [4.02, 2.86, 40.46], [5.44, 0.72, 40.5], [6.89, 3.47, 39.81], [6.83, 6.55, 39.8], [4.75, 5.04, 39.03], [3.26, 0.7, 39.02], [5.47, 2.36, 38.05], [2.54, 3.38, 38.05], [6.86, 5.01, 37.19], [8.28, 2.87, 37.18], [3.99, 1.27, 36.3], [4.02, 4.47, 36.3], [1.87, 2.87, 35.41], [6.14, 2.87, 35.41], [8.29, 4.46, 34.53], [5.43, 5.55, 34.53], [4.01, 2.87, 33.65], [5.43, 0.73, 33.62], [6.85, 3.41, 32.75], [6.87, 6.6, 32.75], [4.72, 5.0, 31.87], [3.31, 0.72, 31.86], [5.45, 2.36, 30.94], [2.57, 3.39, 30.96], [6.85, 5.04, 30.1], [8.3, 2.92, 30.11], [3.97, 1.27, 29.21], [4.04, 4.48, 29.24], [2.0, 2.88, 28.25], [6.13, 2.86, 28.19], [8.28, 4.21, 27.51], [5.57, 5.63, 27.57], [6.87, 11.42, 40.46], [8.29, 9.28, 40.5], [1.19, 12.03, 39.81], [1.12, 2.27, 39.8], [7.61, 0.76, 39.03], [6.11, 9.25, 39.02], [8.32, 10.92, 38.05], [5.39, 11.93, 38.05], [1.15, 0.73, 37.19], [2.58, 11.42, 37.18], [6.84, 9.83, 36.3], [6.87, 0.19, 36.3], [4.72, 11.42, 35.41], [0.44, 11.42, 35.41], [2.59, 0.18, 34.53], [8.28, 1.28, 34.53], [6.86, 11.42, 33.65], [8.28, 9.29, 33.62], [1.15, 11.97, 32.75], [1.16, 2.32, 32.75], [7.56, 0.73, 31.85], [6.17, 9.29, 31.86], [8.33, 10.91, 30.92], [5.4, 11.92, 30.93], [1.16, 0.75, 30.13], [2.58, 11.45, 30.08], [6.86, 9.79, 29.27], [6.92, 0.23, 29.28], [4.79, 11.43, 28.11], [0.37, 11.28, 28.1], [2.42, 12.75, 27.62], [-0.04, 1.4, 27.73]], "largest_force_eV_per_A": 0.066}, "notes_on_the_results": {"warnings": ["The Fermi level has reached r²SCAN's own valence band, whose carriers hold it back, so the barriers are less sure. The edges are read just behind the relaxed atoms.", "The joined cell has rearranged, moving an atom of Au in AuI by 3.8 Å, and another search could end elsewhere.", "The crystals have begun to react or mix, and the values include that. These atoms have lost at least half of their shortest bonds to their own crystal, and are bonded to the other: 1 Au of AuI (from I to W) and 3 I of AuI (from Au to W)."]}, "run_times": ["structure search with the learned potential PET-MAD and D3 (168 atoms): 400 s on 16 vCPUs (AMD EPYC).", "r²SCAN+rVV10 potentials and edges of a bulk crystal in our DFT code (8 atoms): 5 s on 16 vCPUs (AMD EPYC).", "HSE06 band edges of a bulk crystal in our DFT code (8 atoms): 18 s on 16 vCPUs (AMD EPYC).", "r²SCAN+rVV10 relaxation of a slab in our DFT code, 3 runs (72 to 168 atoms): 144 to 3,299 s each on 16 vCPUs (Intel Xeon).", "r²SCAN+rVV10 single point of a slab in our DFT code (168 atoms): 339 s on 60 vCPUs (AMD EPYC).", "r²SCAN+rVV10 single point of a slab in our DFT code, 2 runs (72 to 96 atoms): 287 to 323 s each on 16 vCPUs (Intel Xeon)."]}